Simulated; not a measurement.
{"formula": "Nb3Si(PO4)6", "space_group": "R3", "property": "magnetic ground state among collinear orders", "method": {"name": "r²SCAN", "program": "dft", "known_error": "On insulators without a U in our tests, it told rightly whether a magnet has a net moment or is an antiferromagnet in 124 of 135, missed measured ordered moments by 0.4 μB on average, and gave an order to 9 of 22 that really have none. Its competing phases and elements may have used one too. Put on one zero, their energies agreed within 0.13 meV per atom in nine of ten, but about one magnetic run in fifty ended in another state."}, "notes": ["The moments are spins alone, and a site's is that within a sphere whose radius is about 0.4 of its atom's shortest bond. That holds only a third to three quarters of a 4d or 5d ion's spin.", "A label such as Nb1 counts that element's sites, in the structure's order."], "caution": "Some of these results are doubtful; see the notes after them.", "values": {"magnetic_order": "ferromagnetic", "kind_of_order_is_decided_in_this_method": false, "net_moment_μB_per_formula_unit": 1.0, "magnetisation_T": 0.025, "site_moments_μB": {"Nb1": 0.06, "Nb2": 0.43}, "list_of_orders": [{"order": "parallel spins", "energy_meV_per_magnetic_atom": 0}, {"order": "spins opposed in 2/3 of the Nb2–Nb2 pairs at 8.56 Å and 1/3 at 8.76 Å", "energy_meV_per_magnetic_atom": 0.9}, {"order": "spins opposed in 2/3 of the Nb2–Nb2 pairs at 8.56 Å and 2/3 at 8.76 Å", "energy_meV_per_magnetic_atom": 1.4}, {"order": "spins opposed in none of the Nb2–Nb2 pairs at 8.56 Å and all at 8.76 Å", "energy_meV_per_magnetic_atom": 1.7}]}, "structure": {"cell": {"a": 8.557, "c": 21.69}, "sites": [["Nb", "3a", 0, 0, 0], ["Nb", "3a", 0, 0, 0.2176], ["Nb", "3a", 0, 0, 0.498], ["Si", "3a", 0, 0, 0.7158], ["P", "9b", 0.0527, 0.3614, 0.7754], ["P", "9b", 0.0632, 0.6719, 0.2794], ["O", "9b", 0.0081, 0.1917, 0.0528], ["O", "9b", 0.036, 0.8389, 0.5542], ["O", "9b", 0.0172, 0.1726, 0.7645], ["O", "9b", 0.061, 0.8472, 0.2718], ["O", "9b", 0.153, 0.4629, 0.1175], ["O", "9b", 0.1505, 0.684, 0.6185], ["O", "9b", 0.1692, 0.4439, 0.8325], ["O", "9b", 0.1711, 0.6834, 0.3363]], "relaxed_in": "r²SCAN", "starting_structure": "a guess, made by putting other elements into another crystal's structure, and relaxing or resizing it with learned potentials"}, "ground_state": {"method": "r²SCAN", "program": "dft", "energy_above_hull_meV_per_atom": 3}, "notes_on_the_results": {"notes": ["By their coarse meshes of k-points, the list's energies can be several meV off.", "The magnetic order is undecided, since the lowest states are too close to rank with confidence. One of them has opposed spins and no net moment, and the values are for another. The spins lie 8.6 Å or more apart and hardly couple, so they would be paramagnetic at all but the lowest temperatures.", "This is the lowest state found from five collinear starts. The list's distances and energies, per magnetic atom, are from rougher runs with fewer k-points, on the structure relaxed from parallel spins. With the full k-points, and relaxed only where that promised a gain, the best other state lies 1.0 meV per magnetic atom higher. In the rougher runs, an opposed order at +1.7 meV per magnetic atom has a gap in r²SCAN that is 0.10 eV wider than parallel spins'. The list leaves out the state without moments, which lies at +303. The atoms that count as magnetic here are 1/3 of the Nb.", "Without a U, the gap in r²SCAN of a compound with moments on an open d shell can be several times too narrow."]}}